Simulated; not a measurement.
{"material": "Pm-3m Pd₃Sn(110) on I4₁/amd HfSiO₄(101)", "family": "metals on semiconductors and insulators", "design": {"substrate": "HfSiO4", "film": "Pd3Sn", "fit": 1}, "method": "One abrupt interface between two stoichiometric slabs in vacuum, at 0 K, with the film strained to the substrate. Indices are on the axes of each space group's standard setting. Each crystal was relaxed beforehand in r²SCAN+rVV10 in VASP. The learned potential PET-MAD ranked its faces and endings, and with D3 chose the arrangement, and but for magnetic metals and some other magnets set the film's thinning and inner displacements and each slab's far face, which DFT holds as they are. r²SCAN+rVV10 in our DFT code (PAW, 480 eV, dipole correction) relaxed up to 6 Å on each side of the interface, and the same atoms of each slab alone, for up to three pairs of endings. The values are those of the pair with the highest work of separation less the cost of its two cuts, which is the potential's less what the bare slabs gain in DFT. Band edges are those of the unstrained bulk crystals in HSE06, plus any spin–orbit shift from r²SCAN in VASP, lined up by the atoms' potentials in each slab's middle, and followed to the interface along any field there.", "check_against_measurements": {"summary": "The barriers were compared with published measurements on 249 pairs, whatever face was measured and with a pair's two barriers related by its measured gap, and were 0.45 eV off for electrons and 0.53 for holes (root mean square), with the largest misses on wide gaps. Their differences between two substrates under one metal beat predicting none, though for electrons only narrowly without the gaps of over 5 eV, but those between two metals on one substrate didn't: they were 0.44 eV off against 0.38, though 70% of those measured at 0.2 eV or more had the right sign. The works were compared with those of 62 pairs, mostly from liquid drops on ceramics or glass and then raised by 28% (the median by which the solid metals' calculated surface energies exceed their liquids' measured surface tensions), and were 0.76 J/m² too high on average, most of all on nitrides, SiC and diamond, and their differences were worse than predicting none (1.04 against 0.54 J/m²). The dipole is unchecked. Where two metals' barriers were calculated to differ by 0.65 eV or more, the measured difference was typically a third of that, so a ranking of metals is the calculation's, and may not hold in real contacts. The 25 electron barriers that were calculated at 0.6 eV or less, with 1.5 eV or more for holes, were 0.5 eV too low on average. About a fifth of the library was added after this comparison: most of its magnets, ordered alloys and semimetals, every crystal of over 24 atoms, and those with Pr, Nd or a noble gas. Eleven electron barriers with those metals, seven of them Cr's, were then 0.77 eV off, or 0.43 without Cr on BN, which was 2.2 eV too low. Three more were stopped unfinished.", "properties": {"electron barrier": {"bar": "missed, with an error in a change of substrate of 0.63 eV, against a bar of 0.40 and 1.31 for predicting no change", "least_change_taken_as_resolved": "0.65 eV"}, "hole barrier": {"bar": "missed, with an error in a change of substrate of 0.80 eV, against a bar of 0.40 and 1.71 for predicting no change", "least_change_taken_as_resolved": "0.8 eV"}}, "failed": {"a barrier's change between two metals on one substrate": "an error of 0.44 eV, against a bar of 0.40 and 0.38 for predicting no change", "work of separation": "an error in a change of 1.04 J/m², against a bar of 0.45 and 0.54 for predicting no change"}}, "known_limit": "Against measurements of liquid metals on crystals with a gap, this method's works of separation did worse than predicting no change. They are those of ideal, clean faces, and can be many times the measured ones, above all on diamond, SiC and nitrides.", "warnings": ["Nothing tests whether the two crystals would react, or whether this interface could be grown. Other faces, endings or oxygen contents can give very different values."], "substrate": {"formula": "HfSiO4", "space_group": "I4_1/amd", "lattice_lengths_A": [6.557, 6.557, 5.963], "face": "(101)", "cells_in_the_ending": 1, "outer_planes_before_relaxing": "Hf, O₃ at 0.4 Å, SiO at 1.1 Å, SiO at 2.2 Å", "hse06_gap_eV": 7.29, "r2scan_rvv10_gap_without_spin_orbit_coupling_eV": 6.06, "spin_orbit_coupling_included": true, "bare_ionisation_energy_eV": 7.26, "bare_electron_affinity_eV": -0.03}, "film": {"formula": "Pd3Sn", "space_group": "Pm-3m", "lattice_lengths_A": [3.993, 3.993, 3.993], "face": "(110)", "cells_in_the_ending": 1, "outer_planes_before_relaxing": "Pd₂, PdSn at 1.4 Å, Pd₂ at 2.8 Å", "note": "The lattice lengths are the unstrained crystal's, and the bare levels the strained film's.", "bare_work_function_eV": 4.36}, "fit": "4 cells of Pd₃Sn(110) on 3 of HfSiO₄(101), with [1-10] along [1-1-1], in 87.2 Å² and 260 atoms; the film is strained by +0.6% and −3.9% in the plane and +2.0% along its normal", "values": {"electron_barrier_eV": 4.16, "hole_barrier_eV": 3.13, "work_of_separation_J_per_m2": 1.37, "shortest_distance_across_A": 2.2, "interface_dipole_eV": 0.22}, "standard_errors": {}, "definitions": {"electron_barrier_eV": "The substrate's conduction edge less the Fermi level.", "hole_barrier_eV": "The Fermi level less the substrate's valence edge.", "work_of_separation_J_per_m2": "The energy to part the interface into two relaxed slabs, with the film still strained.", "shortest_distance_across_A": "The shortest distance between an atom of the substrate and one of the film.", "interface_dipole_eV": "How far joining raises the film's levels against the substrate's, from where a common vacuum level puts them."}, "search": ["the learned potential PET-MAD, with D3's dispersion, relaxed 32 placings of 3 pairs of endings, and has a work of separation of 1.39 J/m² for this one", "HfSiO₄ ends, before relaxing and in one cell of its face, in Hf, O₃ at 0.4 Å, SiO at 1.1 Å, SiO at 2.2 Å", "Pd₃Sn ends, before relaxing and in one cell of its face, in Pd₂, PdSn at 1.4 Å, Pd₂ at 2.8 Å"], "other_endings": ["in the same DFT with Pd₃Sn ending in Pd, PdSn at 1.4 Å, Pd₂ at 2.8 Å, which ranks 0.28 J/m² behind: electron barrier 4.11 eV, hole barrier 3.18 eV, dipole +0.13 eV and work of separation 1.26 J/m² (its joined cell's furthest atom, of Pd, moved 0.55 Å)", "in the same DFT with Pd₃Sn ending in PdSn, Pd₂ at 1.4 Å, PdSn at 2.8 Å, which ranks 0.48 J/m² behind: electron barrier 4.04 eV, hole barrier 3.25 eV, dipole +0.50 eV and work of separation 0.89 J/m² (its joined cell's furthest atom, of Sn, moved 0.43 Å)"], "bonding": "shortest distance across 2.20 Å (Pd–O, the film's atom first); contacts within 1.17 times their covalent radii and 0.7 Å of both atoms' shortest: Pd–O 6.9 per nm² at 2.20–2.39 Å, Pd–Hf 5.7 per nm² at 2.54–3.20 Å", "structure": {"cell_A": [[5.512, 0.0, 0.0], [-0.675, 15.814, 0.0], [0.0, 0.0, 50.4]], "symbols": "Hf O O O O Si Si O O O O Hf Hf O O O O Si Si O O O O Hf Hf O O O O Si Si O O O O Hf Hf O O O O Si Si O O O O Hf Hf O O O O Si Si O O O O Hf Hf O O O O Si Si O O O O Hf Hf O O O O Si Si O O O O Hf Hf O O O O Si Si O O O O Hf Hf O O O O Si Si O O O O Hf Hf O O O O Si Si O O O O Hf Hf O O O O Si Si O O O O Hf Hf O O O O Si Si O O O O Hf Hf O O O O Si Si O O O O Hf Hf O O O O Si Si O O O O Hf Hf O O O O Si Si O O O O Hf Pd Sn Pd Pd Pd Sn Pd Pd Pd Sn Pd Pd Pd Sn Pd Pd Pd Sn Pd Pd Pd Sn Pd Pd Pd Sn Pd Pd Pd Sn Pd Pd Pd Sn Pd Pd Pd Sn Pd Pd Pd Sn Pd Pd Pd Sn Pd Pd Pd Sn Pd Pd Pd Sn Pd Pd Pd Sn Pd Pd Pd Sn Pd Pd Pd Sn Pd Pd Pd Sn Pd Pd Pd Sn Pd Pd Pd Sn Pd Pd", "substrate_atoms": 180, "positions_from_the_learned_potential_A": [[4.5, 3.33, 7.72], [3.13, 4.77, 7.55], [-0.03, 1.6, 7.56], [2.88, 2.13, 8.01], [0.55, 4.49, 8.37], [0.28, 0.2, 8.3], [2.95, 2.19, 9.59], [4.29, 3.17, 9.74], [0.4, 0.3, 9.97], [1.69, 2.77, 10.4], [3.14, 0.81, 10.4], [0.31, 4.31, 10.69], [1.39, 1.03, 11.76], [-0.04, 2.54, 12.11], [4.03, 4.49, 12.11], [1.27, 5.02, 12.38], [2.86, 2.11, 12.87], [4.16, 3.08, 12.89], [1.41, 5.12, 13.99], [1.1, 0.81, 14.01], [4.3, 3.18, 14.5], [4.0, 0.39, 14.79], [1.55, 3.71, 14.79], [2.55, 1.89, 15.09], [5.31, 3.93, 16.19], [2.24, 0.15, 16.5], [0.8, 2.1, 16.5], [3.55, 2.63, 16.79], [1.25, 5.0, 17.28], [0.94, 0.69, 17.3], [3.69, 2.73, 18.4], [5.0, 3.7, 18.42], [1.08, 0.8, 18.91], [2.39, 3.28, 19.2], [3.83, 1.33, 19.2], [0.94, 4.77, 19.5], [2.08, 1.54, 20.61], [0.63, 3.03, 20.91], [4.7, 4.99, 20.91], [0.33, 0.24, 21.2], [3.53, 2.61, 21.69], [4.84, 3.58, 21.71], [0.47, 0.35, 22.81], [1.77, 1.31, 22.83], [4.96, 3.67, 23.33], [4.67, 0.89, 23.59], [2.21, 4.2, 23.59], [3.23, 2.39, 23.93], [0.44, 4.4, 25.0], [2.95, 0.66, 25.32], [1.5, 2.63, 25.36], [4.22, 3.12, 25.72], [0.34, 0.27, 25.97], [1.68, 1.22, 26.14], [4.35, 3.22, 27.37], [0.15, 4.22, 27.33], [1.78, 1.21, 27.74], [3.08, 3.88, 28.13], [4.65, 1.81, 28.11], [-0.57, 15.8, 28.02], [0.6, 8.6, 7.72], [4.74, 10.04, 7.55], [1.58, 6.87, 7.56], [4.49, 7.4, 8.01], [2.16, 9.76, 8.37], [1.89, 5.48, 8.3], [4.57, 7.46, 9.59], [0.39, 8.45, 9.74], [2.02, 5.57, 9.97], [3.3, 8.04, 10.4], [4.75, 6.08, 10.4], [1.92, 9.58, 10.69], [3.0, 6.3, 11.76], [1.57, 7.81, 12.11], [0.13, 9.76, 12.11], [2.88, 10.29, 12.38], [4.47, 7.39, 12.87], [0.26, 8.35, 12.89], [3.02, 10.39, 13.99], [2.71, 6.08, 14.01], [0.4, 8.45, 14.5], [0.1, 5.66, 14.79], [3.16, 8.98, 14.79], [4.16, 7.16, 15.09], [1.41, 9.2, 16.19], [3.85, 5.42, 16.5], [2.41, 7.37, 16.5], [5.17, 7.9, 16.79], [2.86, 10.27, 17.28], [2.55, 5.96, 17.3], [-0.21, 8.0, 18.4], [1.1, 8.97, 18.42], [2.69, 6.07, 18.91], [4.0, 8.55, 19.2], [-0.07, 6.6, 19.2], [2.55, 10.04, 19.5], [3.69, 6.81, 20.61], [2.24, 8.31, 20.91], [0.8, 10.26, 20.91], [1.94, 5.51, 21.2], [5.15, 7.89, 21.69], [0.94, 8.85, 21.71], [2.08, 5.62, 22.81], [3.38, 6.58, 22.83], [1.07, 8.96, 23.33], [0.77, 6.16, 23.58], [3.83, 9.49, 23.6], [4.85, 7.66, 23.91], [2.08, 9.69, 25.01], [4.56, 5.94, 25.32], [3.11, 7.9, 25.31], [0.35, 8.41, 25.67], [1.95, 5.52, 25.95], [3.27, 6.5, 26.11], [0.48, 8.5, 27.29], [1.8, 9.47, 27.32], [3.33, 6.58, 27.7], [4.73, 9.17, 28.03], [0.7, 7.14, 28.11], [1.67, 5.4, 28.02], [2.21, 13.87, 7.72], [0.84, 15.31, 7.55], [3.19, 12.14, 7.56], [0.59, 12.67, 8.01], [3.77, 15.03, 8.37], [3.5, 10.75, 8.3], [0.67, 12.73, 9.59], [2.0, 13.72, 9.74], [3.63, 10.84, 9.97], [4.91, 13.31, 10.4], [0.85, 11.35, 10.4], [3.53, 14.85, 10.69], [4.61, 11.57, 11.76], [3.19, 13.08, 12.11], [1.74, 15.03, 12.11], [4.49, 15.56, 12.38], [0.57, 12.66, 12.87], [1.87, 13.62, 12.89], [4.63, 15.66, 13.99], [4.32, 11.35, 14.01], [2.01, 13.72, 14.5], [1.71, 10.93, 14.79], [4.77, 14.25, 14.79], [0.26, 12.43, 15.09], [3.02, 14.47, 16.19], [-0.05, 10.69, 16.5], [4.02, 12.64, 16.5], [1.27, 13.17, 16.79], [4.47, 15.54, 17.28], [4.16, 11.24, 17.3], [1.41, 13.27, 18.4], [2.71, 14.24, 18.42], [4.3, 11.34, 18.91], [0.1, 13.82, 19.2], [1.55, 11.87, 19.2], [4.16, 15.31, 19.5], [-0.21, 12.08, 20.61], [3.85, 13.58, 20.91], [2.41, 15.53, 20.91], [3.55, 10.79, 21.2], [1.25, 13.16, 21.69], [2.55, 14.12, 21.71], [3.69, 10.89, 22.81], [5.0, 11.85, 22.83], [2.68, 14.22, 23.32], [2.39, 11.43, 23.61], [-0.08, 14.74, 23.59], [0.93, 12.93, 23.92], [3.67, 14.95, 24.98], [0.66, 11.22, 25.38], [4.71, 13.16, 25.36], [1.94, 13.69, 25.64], [3.57, 10.78, 26.06], [4.87, 11.77, 26.18], [2.05, 13.76, 27.26], [3.37, 14.72, 27.29], [4.92, 11.85, 27.79], [0.78, 14.36, 28.04], [2.26, 12.33, 27.97], [3.29, 10.59, 28.17], [3.67, 6.73, 42.83], [0.91, 6.73, 42.85], [2.2, 8.71, 41.51], [4.97, 8.7, 41.51], [0.91, 6.73, 40.05], [3.67, 6.73, 40.05], [4.96, 8.71, 38.63], [2.21, 8.7, 38.63], [3.67, 6.73, 37.2], [0.91, 6.73, 37.2], [2.2, 8.7, 35.76], [4.96, 8.7, 35.76], [0.91, 6.77, 34.36], [3.67, 6.77, 34.35], [4.99, 8.74, 32.9], [2.21, 8.75, 32.91], [3.68, 6.73, 31.58], [0.93, 6.69, 31.47], [2.19, 8.64, 30.1], [4.92, 8.65, 30.15], [3.5, 10.68, 42.83], [0.74, 10.68, 42.85], [2.03, 12.66, 41.51], [4.8, 12.66, 41.51], [0.74, 10.68, 40.05], [3.5, 10.68, 40.05], [4.79, 12.66, 38.63], [2.04, 12.66, 38.63], [3.5, 10.68, 37.2], [0.74, 10.68, 37.2], [2.03, 12.66, 35.76], [4.79, 12.66, 35.76], [0.74, 10.7, 34.34], [3.5, 10.7, 34.3], [4.82, 12.65, 32.82], [2.03, 12.64, 32.86], [3.52, 10.67, 31.38], [0.74, 10.66, 31.31], [2.09, 12.62, 30.13], [4.86, 12.68, 29.99], [3.33, 14.64, 42.83], [0.57, 14.64, 42.85], [2.53, 0.8, 41.51], [5.31, 0.8, 41.51], [0.57, 14.64, 40.05], [3.33, 14.64, 40.05], [5.3, 0.8, 38.63], [2.54, 0.8, 38.63], [3.33, 14.63, 37.2], [0.57, 14.63, 37.2], [2.54, 0.8, 35.76], [5.3, 0.8, 35.76], [0.57, 14.59, 34.35], [3.32, 14.59, 34.31], [5.28, 0.73, 32.98], [2.5, 0.72, 32.89], [3.31, 14.63, 31.46], [0.54, 14.69, 31.35], [2.34, 0.92, 30.05], [5.05, 1.01, 30.3], [3.84, 2.77, 42.83], [1.08, 2.78, 42.85], [2.36, 4.75, 41.51], [5.14, 4.75, 41.51], [1.08, 2.78, 40.05], [3.84, 2.77, 40.05], [5.13, 4.75, 38.63], [2.37, 4.75, 38.63], [3.83, 2.77, 37.2], [1.08, 2.77, 37.2], [2.37, 4.75, 35.76], [5.13, 4.75, 35.76], [1.08, 2.76, 34.33], [3.83, 2.76, 34.42], [5.13, 4.79, 33.0], [2.35, 4.81, 33.01], [3.81, 2.79, 31.78], [1.08, 2.79, 31.55], [2.57, 4.61, 30.32], [5.25, 4.71, 30.21]], "relaxed_positions_A": [[4.5, 3.33, 7.72], [3.13, 4.77, 7.55], [-0.03, 1.6, 7.56], [2.88, 2.13, 8.01], [0.55, 4.49, 8.37], [0.28, 0.2, 8.3], [2.95, 2.19, 9.59], [4.29, 3.17, 9.74], [0.4, 0.3, 9.97], [1.69, 2.77, 10.4], [3.14, 0.81, 10.4], [0.31, 4.31, 10.69], [1.39, 1.03, 11.76], [-0.04, 2.54, 12.11], [4.03, 4.49, 12.11], [1.27, 5.02, 12.38], [2.86, 2.11, 12.87], [4.16, 3.08, 12.89], [1.41, 5.12, 13.99], [1.1, 0.81, 14.01], [4.3, 3.18, 14.5], [4.0, 0.39, 14.79], [1.55, 3.71, 14.79], [2.55, 1.89, 15.09], [5.31, 3.93, 16.19], [2.24, 0.15, 16.5], [0.8, 2.1, 16.5], [3.55, 2.63, 16.79], [1.25, 5.0, 17.28], [0.94, 0.69, 17.3], [3.69, 2.73, 18.4], [5.0, 3.7, 18.42], [1.08, 0.8, 18.91], [2.39, 3.28, 19.2], [3.83, 1.33, 19.2], [0.94, 4.77, 19.5], [2.08, 1.54, 20.61], [0.63, 3.03, 20.91], [4.7, 4.99, 20.91], [0.33, 0.24, 21.2], [3.53, 2.61, 21.69], [4.84, 3.58, 21.71], [0.47, 0.35, 22.81], [1.77, 1.31, 22.83], [4.97, 3.67, 23.33], [4.66, 0.89, 23.58], [2.21, 4.2, 23.59], [3.23, 2.39, 23.94], [0.44, 4.41, 25.01], [2.94, 0.66, 25.32], [1.51, 2.63, 25.37], [4.23, 3.13, 25.7], [0.33, 0.27, 25.97], [1.67, 1.22, 26.16], [4.35, 3.22, 27.36], [0.14, 4.24, 27.34], [1.77, 1.2, 27.76], [3.06, 3.88, 28.09], [4.65, 1.81, 28.07], [-0.6, 15.79, 28.04], [0.6, 8.6, 7.72], [4.74, 10.04, 7.55], [1.58, 6.87, 7.56], [4.49, 7.4, 8.01], [2.16, 9.76, 8.37], [1.89, 5.48, 8.3], [4.57, 7.46, 9.59], [0.39, 8.45, 9.74], [2.02, 5.57, 9.97], [3.3, 8.04, 10.4], [4.75, 6.08, 10.4], [1.92, 9.58, 10.69], [3.0, 6.3, 11.76], [1.57, 7.81, 12.11], [0.13, 9.76, 12.11], [2.88, 10.29, 12.38], [4.47, 7.39, 12.87], [0.26, 8.35, 12.89], [3.02, 10.39, 13.99], [2.71, 6.08, 14.01], [0.4, 8.45, 14.5], [0.1, 5.66, 14.79], [3.16, 8.98, 14.79], [4.16, 7.16, 15.09], [1.41, 9.2, 16.19], [3.85, 5.42, 16.5], [2.41, 7.37, 16.5], [5.17, 7.9, 16.79], [2.86, 10.27, 17.28], [2.55, 5.96, 17.3], [-0.21, 8.0, 18.4], [1.1, 8.97, 18.42], [2.69, 6.07, 18.91], [4.0, 8.55, 19.2], [-0.07, 6.6, 19.2], [2.55, 10.04, 19.5], [3.69, 6.81, 20.61], [2.24, 8.31, 20.91], [0.8, 10.26, 20.91], [1.94, 5.51, 21.2], [5.15, 7.89, 21.69], [0.94, 8.85, 21.71], [2.08, 5.62, 22.81], [3.38, 6.58, 22.83], [1.08, 8.96, 23.32], [0.76, 6.16, 23.58], [3.84, 9.48, 23.6], [4.85, 7.67, 23.92], [2.08, 9.7, 25.02], [4.56, 5.94, 25.31], [3.11, 7.9, 25.3], [0.36, 8.41, 25.66], [1.94, 5.52, 25.96], [3.27, 6.5, 26.11], [0.48, 8.52, 27.29], [1.8, 9.5, 27.31], [3.33, 6.58, 27.7], [4.71, 9.18, 28.0], [0.72, 7.16, 28.1], [1.67, 5.42, 28.05], [2.21, 13.87, 7.72], [0.84, 15.31, 7.55], [3.19, 12.14, 7.56], [0.59, 12.67, 8.01], [3.77, 15.03, 8.37], [3.5, 10.75, 8.3], [0.67, 12.73, 9.59], [2.0, 13.72, 9.74], [3.63, 10.84, 9.97], [4.91, 13.31, 10.4], [0.85, 11.35, 10.4], [3.53, 14.85, 10.69], [4.61, 11.57, 11.76], [3.19, 13.08, 12.11], [1.74, 15.03, 12.11], [4.49, 15.56, 12.38], [0.57, 12.66, 12.87], [1.87, 13.62, 12.89], [4.63, 15.66, 13.99], [4.32, 11.35, 14.01], [2.01, 13.72, 14.5], [1.71, 10.93, 14.79], [4.77, 14.25, 14.79], [0.26, 12.43, 15.09], [3.02, 14.47, 16.19], [-0.05, 10.69, 16.5], [4.02, 12.64, 16.5], [1.27, 13.17, 16.79], [4.47, 15.54, 17.28], [4.16, 11.24, 17.3], [1.41, 13.27, 18.4], [2.71, 14.24, 18.42], [4.3, 11.34, 18.91], [0.1, 13.82, 19.2], [1.55, 11.87, 19.2], [4.16, 15.31, 19.5], [-0.21, 12.08, 20.61], [3.85, 13.58, 20.91], [2.41, 15.53, 20.91], [3.55, 10.79, 21.2], [1.25, 13.16, 21.69], [2.55, 14.12, 21.71], [3.69, 10.89, 22.81], [5.0, 11.85, 22.83], [2.68, 14.22, 23.32], [2.38, 11.43, 23.6], [-0.08, 14.74, 23.59], [0.93, 12.92, 23.93], [3.67, 14.95, 24.98], [0.65, 11.22, 25.37], [4.71, 13.16, 25.35], [1.94, 13.68, 25.63], [3.56, 10.78, 26.05], [4.86, 11.77, 26.18], [2.04, 13.75, 27.26], [3.36, 14.72, 27.28], [4.91, 11.86, 27.79], [0.76, 14.36, 28.0], [2.25, 12.32, 27.97], [3.3, 10.6, 28.21], [3.67, 6.71, 42.85], [0.92, 6.71, 42.86], [2.2, 8.69, 41.53], [4.97, 8.69, 41.53], [0.92, 6.71, 40.07], [3.67, 6.71, 40.06], [4.97, 8.69, 38.65], [2.21, 8.69, 38.65], [3.67, 6.71, 37.22], [0.92, 6.71, 37.22], [2.21, 8.69, 35.78], [4.97, 8.69, 35.78], [0.92, 6.75, 34.38], [3.67, 6.75, 34.35], [4.98, 8.69, 32.89], [2.22, 8.72, 32.91], [3.65, 6.69, 31.49], [0.91, 6.7, 31.51], [2.18, 8.65, 30.12], [4.93, 8.67, 30.15], [3.5, 10.66, 42.85], [0.75, 10.67, 42.86], [2.03, 12.64, 41.53], [4.81, 12.64, 41.53], [0.75, 10.66, 40.07], [3.51, 10.66, 40.06], [4.8, 12.64, 38.65], [2.04, 12.64, 38.65], [3.5, 10.66, 37.22], [0.75, 10.66, 37.22], [2.04, 12.64, 35.78], [4.8, 12.64, 35.78], [0.74, 10.68, 34.32], [3.51, 10.69, 34.32], [4.81, 12.65, 32.82], [2.04, 12.65, 32.87], [3.52, 10.66, 31.4], [0.73, 10.65, 31.41], [2.05, 12.58, 30.15], [4.83, 12.69, 29.99], [3.34, 14.62, 42.85], [0.58, 14.62, 42.86], [2.54, 0.78, 41.53], [5.31, 0.78, 41.53], [0.58, 14.62, 40.07], [3.34, 14.62, 40.06], [5.31, 0.78, 38.65], [2.55, 0.78, 38.65], [3.33, 14.62, 37.22], [0.58, 14.62, 37.22], [2.55, 0.78, 35.78], [5.3, 0.78, 35.78], [0.58, 14.58, 34.36], [3.33, 14.57, 34.33], [5.3, 0.7, 32.98], [2.53, 0.68, 32.88], [3.32, 14.63, 31.38], [0.55, 14.67, 31.37], [2.38, 0.91, 30.04], [5.07, 1.02, 30.29], [3.84, 2.76, 42.85], [1.09, 2.76, 42.86], [2.37, 4.74, 41.53], [5.14, 4.73, 41.53], [1.09, 2.76, 40.07], [3.84, 2.76, 40.06], [5.14, 4.73, 38.65], [2.38, 4.73, 38.65], [3.84, 2.76, 37.22], [1.08, 2.76, 37.22], [2.38, 4.73, 35.78], [5.13, 4.73, 35.78], [1.09, 2.74, 34.34], [3.84, 2.74, 34.45], [5.11, 4.8, 33.01], [2.34, 4.79, 32.96], [3.85, 2.76, 31.81], [1.12, 2.75, 31.6], [2.64, 4.51, 30.25], [5.32, 4.67, 30.25]], "largest_force_eV_per_A": 0.073}, "run_times": ["structure search with the learned potential PET-MAD and D3 (260 atoms): 807 s on 16 vCPUs (Intel Xeon).", "r²SCAN+rVV10 potentials and edges of a bulk crystal in our DFT code (12 atoms): 7 s on 16 vCPUs (AMD EPYC).", "HSE06 band edges of a bulk crystal in our DFT code (12 atoms): 29 s on 16 vCPUs (Intel Xeon).", "r²SCAN+rVV10 relaxation of a slab in our DFT code, 8 runs (80 to 260 atoms): 99 to 3,846 s each on 16 vCPUs (AMD EPYC, Intel Xeon).", "r²SCAN+rVV10 single point of a slab in our DFT code, 3 runs (260 atoms): 532 to 1,122 s each on 60 vCPUs (AMD EPYC).", "r²SCAN+rVV10 single point of a slab in our DFT code, 4 runs (80 to 180 atoms): 50 to 233 s each on 16 vCPUs (AMD EPYC)."]}